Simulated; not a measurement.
{"title": "Ordered monolayers of R–PO(OH)₂ (R = octyl) on bare β-Ga₂O₃(010), rebuilt into ridges", "method": "Plane-wave PAW DFT in VASP 6.6.1, at 0 K with no vibrations. rev-vdW-DF2 relaxed the structures, and r²SCAN+rVV10, optB88-vdW and BEEF-vdW are single points on those. The three vdW-DFs use VASP's recommended PAW datasets at 500 eV, and r²SCAN+rVV10 harder ones at 600 eV. The single points have real-space projectors, a dipole correction and on a metal a finer mesh of k-points than the relaxations. Smearing is Gaussian, of 0.15 eV on a metal and otherwise 0.03, and energies are extrapolated to none. At each density, rigid molecules with extended chains were packed from random starts, the learned potential PET-MAD-S with D3 relaxed and varied the best of those, and DFT relaxed the lowest few. The free molecule is the lowest of up to four conformers, with its chain extended. A second search on the potential began from the lowest arrangements of the heads and their protons that it had found with ethyl tails. Where a layer seemed to lie too high it had a further start, which was built from a like layer with another tail or on a like face, or came from a longer search on the potential.", "known_errors": "This kind of calculation missed our marks against measured monolayers, each of which was compared at its measured density, or else at the one with the lowest energy per molecule. For 33 layers the change of work function was off by 0.5 to 0.6 eV (69 to 87%, by the functional), mostly too negative, which is about as poor as guessing one value. Only 8 of those were measured from a clean face, and there rev-vdW-DF2 was off by 0.4 eV (56%). The tilts of 22 were off by 23° (109%), mostly too large. The thicknesses of 13 were off by 18%, and the densities of 18 by 19%, both mostly too small. The energies are unchecked. A second, harder search of 55 random layers found a packing over 0.1 eV lower for 3 of them, by up to 0.3 eV (16%). It moved their changes of work function, which depend strongly on the packing, by about 0.14 eV (12%) on average, and by up to 1.6 eV. Finer k-points moved 16 layers' energies by at most 0.02 eV (0.3% on average). The layer is a perfect crystal with at most three molecules in its cell, on a perfect face. So small a cell can space the heads unevenly, which overstates a layer's crowding. A real layer has disordered chains, domains and pinholes, and may rebuild the face, as thiolates do on Cu, Ag and Au by binding adatoms. The search started from the stated form of the head, with acidic protons free to move, so another form may be lower. No barrier to forming the layer, or to its falling apart, was calculated. The energies leave out the entropy that a gas loses on binding, and any solvent, so they don't by themselves say which density forms. ", "face": {"name": "bare β-Ga₂O₃(010), rebuilt into ridges", "made": "The slab was cut from the bulk crystal, with 6 planes, of which the lowest 2 are held. Its back is bare and relaxed. A wide search with a learned potential then found this form, in which a quarter of the top plane's Ga, each with two O, have moved on top of the rest, in rows, so that no Ga on that side has only three O. In rev-vdW-DF2, in our DFT code and a larger cell, it's 0.9 eV per nm² lower than the relaxed cut. It keeps the lattice constants of r²SCAN+rVV10, and was relaxed again in each layer's own cell.", "caveat": "A layer may bind the face as it was cut so much more strongly as to undo this form, which the search didn't try."}, "molecule": {"formula": "C₈H₁₉O₃P", "smiles": "OP(=O)(O)CCCCCCCC", "R": "octyl"}, "equation": "R–PO(OH)₂ → RPO₃H* + H*", "notation": "* marks what is on the face, and a negative energy is downhill from the clean face and the gas. The H* is on one of the face's anions. A tilt is from the face's normal, and the thickness runs from the clean face's highest atom to each molecule's highest, both other than H, and is averaged over the cell's molecules. The change of work function is that of the vacuum level over the face, against that under the slab. It leaves out band bending.", "layers": [{"molecules_per_nm²": 4.37, "area_per_molecule_Å²": 22.9, "molecules_in_the_cell": 3, "k_points": "2×3", "energy_of_the_equation_per_molecule_eV": {"rev-vdW-DF2": -3.43, "r²SCAN+rVV10": -3.86, "optB88-vdW": -3.87, "BEEF-vdW": -2.72}, "energy_per_area_in_rev-vdW-DF2_eV_per_nm²": -15.0, "change_of_work_function_eV": {"rev-vdW-DF2": -2.42, "r²SCAN+rVV10": -2.44, "optB88-vdW": -2.42, "BEEF-vdW": -2.37}, "tilt_of_each_tail_degrees": [38, 34, 38], "thickness_Å": 9.5, "gauche_bonds_within_the_cell's_tails": 0, "each_molecule's_bonds_to_the_face_Å": ["O–Ga 1.85, O–Ga 2.00, O–Ga 2.00", "O–Ga 1.83, O–Ga 1.88, O–Ga 2.02", "O–Ga 1.90, O–Ga 1.95, O–Ga 1.99"], "packings_relaxed_with_the_potential": 480, "DFT's_other_packings_above_it_eV_per_molecule": [0.12, 0.12, 0.15, 0.29], "notes_on_the_results": {"doubts": ["Protons moved as it relaxed. In each cell the molecules have given 6 to the face, where by the equation they give 3. The values are of the relaxed structure.", "Protons have made water of 1 of the face's own O in each cell, which stays in the layer.", "One of the face's O has moved by 3.2 Å under the layer, and the values include that change of the face."]}}, {"molecules_per_nm²": 2.91, "area_per_molecule_Å²": 34.4, "molecules_in_the_cell": 2, "k_points": "2×3", "energy_of_the_equation_per_molecule_eV": {"rev-vdW-DF2": -3.98, "r²SCAN+rVV10": -4.49, "optB88-vdW": -4.42, "BEEF-vdW": -3.4}, "energy_per_area_in_rev-vdW-DF2_eV_per_nm²": -11.6, "change_of_work_function_eV": {"rev-vdW-DF2": -1.75, "r²SCAN+rVV10": -1.76, "optB88-vdW": -1.75, "BEEF-vdW": -1.7}, "tilt_of_each_tail_degrees": [60, 55], "thickness_Å": 6.6, "gauche_bonds_within_the_cell's_tails": 0, "each_molecule's_bonds_to_the_face_Å": ["O–Ga 1.90, O–Ga 1.97, O–Ga 1.98", "O–Ga 1.98, O–Ga 2.00, O–Ga 2.03"], "packings_relaxed_with_the_potential": 480, "DFT's_other_packings_above_it_eV_per_molecule": [0.01, 0.09], "notes_on_the_results": {"doubts": ["Protons moved as it relaxed. In each cell the molecules have given 4 to the face, where by the equation they give 2. The values are of the relaxed structure."]}}, {"molecules_per_nm²": 1.46, "area_per_molecule_Å²": 68.7, "molecules_in_the_cell": 1, "k_points": "2×3", "energy_of_the_equation_per_molecule_eV": {"rev-vdW-DF2": -4.53, "r²SCAN+rVV10": -5.25, "optB88-vdW": -4.98, "BEEF-vdW": -3.78}, "energy_per_area_in_rev-vdW-DF2_eV_per_nm²": -6.6, "change_of_work_function_eV": {"rev-vdW-DF2": -2.01, "r²SCAN+rVV10": -2.06, "optB88-vdW": -2.01, "BEEF-vdW": -1.99}, "tilt_of_each_tail_degrees": [86], "thickness_Å": 3.0, "gauche_bonds_within_the_cell's_tails": 1, "each_molecule's_bonds_to_the_face_Å": ["O–Ga 1.97, O–Ga 2.02, O–Ga 2.02, O–Ga 2.15"], "packings_relaxed_with_the_potential": 240, "DFT's_other_packings_above_it_eV_per_molecule": [0.07], "notes_on_the_results": {"doubts": ["Protons moved as it relaxed. In each cell the molecules have given 2 to the face, where by the equation they give 1. The values are of the relaxed structure.", "One of the face's Ga has moved by 1.3 Å under the layer, and the values include that change of the face."]}}], "between_the_densities": {"molecules_per_nm²_with_the_lowest_energy_per_molecule": {"rev-vdW-DF2": 1.46, "r²SCAN+rVV10": 1.46, "optB88-vdW": 1.46, "BEEF-vdW": 1.46}, "one_density_is_within_0.05_eV_of_the_lowest_in_every_method": true, "energy_of_each_added_molecule_eV": {"from 1.46 to 2.91 per nm²": {"rev-vdW-DF2": -3.4, "r²SCAN+rVV10": -3.7, "optB88-vdW": -3.9, "BEEF-vdW": -3.0}, "from 2.91 to 4.37 per nm²": {"rev-vdW-DF2": -2.3, "r²SCAN+rVV10": -2.6, "optB88-vdW": -2.8, "BEEF-vdW": -1.4}}, "note": "An added molecule's energy is a small difference between two layers, which magnifies their errors several times."}, "structure_of_one_layer": {"molecules_per_nm²": 4.37, "cell_Å": [[2.884, 11.854, 0.0], [-5.797, 0.0, 0.0], [0.0, 0.0, 42.0]], "atoms_Å": ["Ga -2.88 7.38 1.37 held", "Ga -0.05 4.48 1.37 held", "Ga 1.46 10.06 1.40 held", "Ga -4.38 1.80 1.40 held", "O -1.26 7.88 1.00 held", "O -1.66 3.98 1.00 held", "O 1.37 8.22 1.04 held", "O -4.30 3.64 1.04 held", "O -4.34 0.07 1.01 held", "O 1.42 11.79 1.01 held", "Ga -1.46 0.98 2.49 held", "Ga -1.47 10.88 2.49 held", "Ga -2.79 4.06 2.47 held", "Ga -0.13 7.80 2.47 held", "O 0.07 2.01 2.72 held", "O -2.99 9.85 2.72 held", "O -2.98 2.07 2.68 held", "O 0.05 9.79 2.68 held", "O 0.10 5.85 2.57 held", "O -3.03 6.01 2.57 held", "Ga -2.93 6.94 4.22", "Ga 0.00 4.92 4.19", "Ga 1.56 9.95 4.30", "Ga -4.45 1.89 4.25", "O -1.29 7.77 4.12", "O -1.63 4.09 4.10", "O 1.31 7.98 4.18", "O -4.23 3.89 4.14", "O -1.43 11.82 4.15", "O -1.49 0.02 4.13", "Ga -1.45 1.08 5.64", "Ga -1.44 10.83 5.73", "Ga -2.82 4.05 5.62", "Ga -0.15 7.83 5.68", "O 0.14 1.98 5.74", "O -3.02 2.09 5.67", "O 0.12 9.76 5.72", "O 0.08 5.91 5.74", "O -2.98 5.97 5.78", "Ga -2.90 6.93 7.39", "Ga 0.01 4.86 7.26", "Ga 1.59 9.99 7.40", "Ga -4.46 1.84 7.28", "O -1.29 7.81 7.26", "O -1.59 3.98 7.17", "O -1.24 11.84 7.26", "Ga -2.76 3.88 8.63", "Ga -3.04 0.88 10.18", "Ga -2.09 6.10 10.58", "Ga -0.13 7.97 8.84", "O -4.23 3.85 7.24", "O 0.05 5.90 8.81", "O -3.02 5.77 8.88", "O 1.39 8.01 7.43", "O -3.04 9.91 5.83", "O -1.61 0.07 7.22", "O -3.19 2.07 8.79", "O -0.15 2.06 8.59", "O 0.08 9.88 8.68", "O -1.69 7.89 10.06", "O -0.16 2.59 11.16", "P -1.54 3.02 11.58", "O -2.11 4.09 10.51", "O -2.63 1.90 11.67", "C -1.61 3.77 13.22", "C -3.00 3.72 13.88", "C -3.05 4.59 15.14", "C -4.38 4.51 15.88", "C -4.43 5.35 17.15", "C -5.73 5.21 17.94", "C -5.75 6.02 19.23", "C -7.04 5.83 20.03", "H -0.04 2.21 9.61", "H -0.85 3.24 13.83", "H -1.25 4.81 13.13", "H -3.25 2.68 14.14", "H -3.76 4.06 13.17", "H -2.84 5.65 14.86", "H -2.23 4.30 15.83", "H -4.59 3.45 16.13", "H -5.20 4.82 15.20", "H -4.27 6.42 16.89", "H -3.57 5.07 17.80", "H -5.89 4.14 18.17", "H -6.58 5.51 17.30", "H -5.61 7.09 18.99", "H -4.88 5.74 19.85", "H -7.18 4.78 20.31", "H -7.92 6.14 19.43", "H -7.04 6.43 20.95", "O -2.99 10.03 9.01", "P -3.05 11.02 10.21", "O -1.68 11.74 10.36", "O -4.24 11.98 10.01", "C -3.32 10.26 11.81", "C -3.18 11.31 12.95", "C -4.36 11.25 13.92", "C -4.28 12.22 15.10", "C -5.52 12.15 15.98", "C -5.49 13.06 17.21", "C -6.75 12.96 18.06", "C -6.72 13.85 19.30", "H -0.82 1.34 8.46", "H -4.33 9.85 11.77", "H -2.62 9.42 11.94", "H -3.12 12.33 12.53", "H -2.23 11.15 13.49", "H -4.46 10.22 14.32", "H -5.30 11.45 13.36", "H -4.15 13.25 14.72", "H -3.38 11.99 15.70", "H -5.67 11.10 16.32", "H -6.42 12.39 15.37", "H -5.34 14.11 16.88", "H -4.60 12.81 17.83", "H -6.91 11.91 18.35", "H -7.63 13.24 17.43", "H -6.58 14.91 19.03", "H -5.87 13.57 19.96", "H -7.64 13.76 19.90", "O -4.82 7.91 10.48", "P -4.93 6.90 11.65", "O -6.19 5.99 11.53", "O -3.59 6.11 11.75", "C -5.07 7.60 13.31", "C -6.42 8.19 13.73", "C -6.52 8.23 15.26", "C -7.81 8.85 15.80", "C -7.88 8.82 17.32", "C -9.13 9.47 17.90", "C -9.18 9.44 19.43", "C -10.42 10.12 20.00", "H -0.74 10.36 8.38", "H -4.85 6.73 13.94", "H -4.24 8.31 13.47", "H -7.24 7.58 13.33", "H -6.54 9.21 13.31", "H -5.66 8.79 15.67", "H -6.43 7.20 15.64", "H -8.69 8.30 15.38", "H -7.91 9.89 15.44", "H -6.98 9.33 17.73", "H -7.81 7.77 17.67", "H -10.03 8.97 17.50", "H -9.19 10.53 17.56", "H -8.27 9.93 19.84", "H -9.14 8.39 19.78", "H -11.34 9.64 19.64", "H -10.46 11.18 19.70", "H -10.44 10.09 21.10", "H -2.42 8.47 9.73", "H 0.98 5.78 9.16", "H 0.23 11.93 7.36"]}, "run_times": ["rev-vdW-DF2 relaxation of a molecule in VASP, with the learned potential PET-MAD-S choosing the steps, 4 runs (31 atoms): 406 to 775 s each on 32 vCPUs (AMD EPYC).", "single points of a molecule in VASP, in rev-vdW-DF2, optB88-vdW, BEEF-vdW (31 atoms): 419 s on 32 vCPUs (AMD EPYC).", "single points of a molecule in VASP, in r²SCAN+rVV10 (31 atoms): 472 s on 32 vCPUs (AMD EPYC).", "search over packings with the learned potential PET-MAD-S and D3, 69 runs (86 to 153 atoms): 640 to 2,183 s each on 32 vCPUs (AMD EPYC, Intel Xeon).", "rev-vdW-DF2 relaxation in VASP, with the learned potential PET-MAD-S choosing the steps, 14 runs (60 to 153 atoms): 400 to 6,927 s each on 32 vCPUs (AMD EPYC, Intel Xeon).", "single points in VASP, in rev-vdW-DF2, optB88-vdW, BEEF-vdW, 4 runs (60 to 153 atoms): 951 to 1,954 s each on 32 vCPUs (AMD EPYC, Intel Xeon).", "single points in VASP, in r²SCAN+rVV10, 4 runs (60 to 153 atoms): 1,988 to 4,746 s each on 32 vCPUs (AMD EPYC).", "single points in VASP, in rev-vdW-DF2, with spin, 3 runs (91 to 153 atoms): 583 to 1,362 s each on 32 vCPUs (AMD EPYC).", "search over packings with the learned potential PET-MAD-S and D3, 35 runs (73 to 91 atoms): 227 to 831 s each on 16 vCPUs (AMD EPYC, Intel Xeon)."]}